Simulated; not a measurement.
{"material": "One layer of WSe₂ on one polar layer of α-In₂Se₃-type Ga₂Se₃, in both of its polarities", "series": ["One layer of a semiconductor on one of α-In₂Se₃-type Ga₂Se₃: the semiconductor, and with it the polar layer's strain changes", "One layer of WSe₂ on one polar layer: the polar layer, and with it that layer's strain changes"], "method": "Plane-wave PAW DFT in VASP, with static nuclei and a dipole correction, for a free-standing stack. It's relaxed in r²SCAN+rVV10 at 480 eV and 6×6 k-points, and again in each of rev-vdW-DF2 and optB86b-vdW, on that method's own lattice. The cell has 2×2 of the semiconductor, on its own lattice, over √3×√3 of the polar layer, which is strained to fit it. Their lattices are 30° apart. HSE06-D3(BJ) gives single points on the r²SCAN+rVV10 structures, at 350 eV and 3×3 k-points. Levels are generalised Kohn–Sham ones, on the mesh and the lines of symmetry, or for HSE06 on its mesh and at the main method's edges and valleys. Spin–orbit coupling is left out unless it's named, and starts with spin were tried in r²SCAN+rVV10. Each layer's type of structure is assumed, and it may never have been made in that form. In each polarity, every registry in which the layers share a threefold axis was roughly relaxed in rev-vdW-DF2, with the semiconductor as it is and turned by 60°, and all methods take the lowest. No lower symmetry was tried. Where the gap is small in rev-vdW-DF2 with spin–orbit coupling, the levels, the step and any moved electrons are from a single point with a smearing of 0.01 eV, in place of 0.05. The FFT grids are set by hand, so that compared runs share them, and VASP warns wherever one is under its accurate size.", "definitions": "The binding energy is against the layers alone on the same lattice, per area of one interface, and a spacing is between the facing planes of atoms. The potential's step is the electrostatic potential in the vacuum above less that below, and so is positive where the dipole points up. An electron's vacuum level is that much higher below than above. The polarisation is the dipole per area, which is ε₀ times the step. The moved electrons are those that cross the middle of a gap as the layers are put together. A layer's edge is its highest filled or lowest empty state that lies mostly on its atoms, and is null if under 70% of that state does, if it may be a nearly free state, if the filled and empty bands cross, or if none was among the calculated bands.", "known_errors": ["These junctions weren't checked against measurements. The polar layer's strain moves its band edges, and a real junction would have a moiré in its place.", "These methods' gaps, HSE06's included, are usually under a free layer's quasiparticle gap, so they can close the gap, and move charge across it, where a real junction wouldn't."], "doubts": ["Some of these results are doubtful; see the notes after them."], "layers_from_the_bottom": [{"layer": "α-In₂Se₃-type Ga₂Se₃", "structure": "of α-In₂Se₃'s type", "r²SCAN+rVV10": {"own_lattice_constant_A": 3.776, "strain_percent": 1.0, "size_of_its_own_step_V": 1.255}}, {"layer": "WSe₂", "structure": "trigonal prismatic (H)", "r²SCAN+rVV10": {"own_lattice_constant_A": 3.303, "strain_percent": 0.0, "size_of_its_own_step_V": 0.0}}], "polarities": {"its dipole towards the semiconductor, which lies on its fourfold side": {"rev-vdW-DF2's_rough_energy_in_each_registry_meV_per_A2": [0.0, 0.03, 0.04], "binding_energy_meV_per_A2": {"r²SCAN+rVV10": 14.84}, "spacing_A": {"r²SCAN+rVV10": 3.56, "rev-vdW-DF2": 3.48, "optB86b-vdW": 3.48}, "potential's_step_V": {"r²SCAN+rVV10": 1.22, "rev-vdW-DF2": 1.063, "optB86b-vdW": 1.081, "HSE06-D3(BJ)": 1.28}, "electrons_moved_up_to_the_semiconductor_1e12_per_cm2": {"r²SCAN+rVV10": [0.68]}, "gap_eV": {"r²SCAN+rVV10": 1.455, "rev-vdW-DF2": 1.028, "rev-vdW-DF2 with spin–orbit coupling": 1.01, "optB86b-vdW": 1.062, "HSE06": 1.868}, "valence_and_conduction_edges_against_the_vacuum_above_eV": {"r²SCAN+rVV10": [-5.226, -3.771], "rev-vdW-DF2": [-5.116, -4.088], "rev-vdW-DF2 with spin–orbit coupling": [-5.09, -4.081], "optB86b-vdW": [-5.071, -4.009], "HSE06": [-5.419, -3.552]}, "their_places_in_the_common_cell's_folded_zone": {"r²SCAN+rVV10": ["0.50 of the way from Γ to K, with 100% and 0% on the layers from the bottom", "Γ, with 96% and 4% on the layers from the bottom"], "rev-vdW-DF2 with spin–orbit coupling": ["K, with 0% and 100% on the layers from the bottom", "Γ, with 93% and 7% on the layers from the bottom"], "HSE06": ["0.50 of the way from Γ to K, with 100% and 0% on the layers from the bottom", "Γ, with 96% and 4% on the layers from the bottom"]}, "alignment": {"r²SCAN+rVV10": "straddling, with the valence edge on the polar layer and the conduction edge on the polar layer", "rev-vdW-DF2": "straddling, with the valence edge on the polar layer and the conduction edge on the polar layer", "rev-vdW-DF2 with spin–orbit coupling": "staggered, with the valence edge on the semiconductor and the conduction edge on the polar layer", "optB86b-vdW": "straddling, with the valence edge on the polar layer and the conduction edge on the polar layer", "HSE06": "straddling, with the valence edge on the polar layer and the conduction edge on the polar layer"}, "semiconductor's_valence_and_conduction_edges_over_the_polar_layer's_eV": {"r²SCAN+rVV10": [-0.122, 0.118], "rev-vdW-DF2": [-0.211, null], "rev-vdW-DF2 with spin–orbit coupling": [0.014, null], "optB86b-vdW": [-0.203, null], "HSE06": [-0.069, 0.098]}, "semiconductor's_edges_against_the_vacuum_below_the_polar_layer_eV": {"r²SCAN+rVV10": [-6.569, -4.873], "rev-vdW-DF2": [-6.389, null], "rev-vdW-DF2 with spin–orbit coupling": [-6.15, null], "optB86b-vdW": [-6.355, null], "HSE06": [-6.769, -4.734]}}, "its dipole away from the semiconductor, which lies on its sixfold side": {"rev-vdW-DF2's_rough_energy_in_each_registry_meV_per_A2": [0.0, 0.01, 0.04], "binding_energy_meV_per_A2": {"r²SCAN+rVV10": 15.74}, "spacing_A": {"r²SCAN+rVV10": 3.51, "rev-vdW-DF2": 3.41, "optB86b-vdW": 3.42}, "potential's_step_V": {"r²SCAN+rVV10": -1.178, "rev-vdW-DF2": -0.974, "optB86b-vdW": -0.986, "HSE06-D3(BJ)": -1.222}, "electrons_moved_up_to_the_semiconductor_1e12_per_cm2": {"r²SCAN+rVV10": [-2.01]}, "gap_eV": {"r²SCAN+rVV10": 0.438, "HSE06": 0.702}, "valence_and_conduction_edges_against_the_vacuum_above_eV": {"r²SCAN+rVV10": [-5.352, -4.914], "HSE06": [-5.491, -4.789]}, "their_places_in_the_common_cell's_folded_zone": {"r²SCAN+rVV10": ["K, with 0% and 100% on the layers from the bottom", "Γ, with 93% and 7% on the layers from the bottom"], "rev-vdW-DF2 with spin–orbit coupling": ["K, with 2% and 98% on the layers from the bottom", "Γ, with 87% and 13% on the layers from the bottom"], "HSE06": ["K, with 0% and 100% on the layers from the bottom", "Γ, with 96% and 4% on the layers from the bottom"]}, "alignment": {"r²SCAN+rVV10": "staggered, with the valence edge on the semiconductor and the conduction edge on the polar layer", "rev-vdW-DF2": "staggered, with the valence edge on the semiconductor and the conduction edge on the polar layer", "rev-vdW-DF2 with spin–orbit coupling": "broken, or nearly so, with the valence edge on the semiconductor and the conduction edge on the polar layer", "optB86b-vdW": "staggered, with the valence edge on the semiconductor and the conduction edge on the polar layer", "HSE06": "staggered, with the valence edge on the semiconductor and the conduction edge on the polar layer"}, "semiconductor's_valence_and_conduction_edges_over_the_polar_layer's_eV": {"r²SCAN+rVV10": [1.035, 1.26], "rev-vdW-DF2": [0.756, 1.341], "rev-vdW-DF2 with spin–orbit coupling": [0.946, 1.236], "optB86b-vdW": [0.776, 1.345], "HSE06": [1.156, 1.335]}, "semiconductor's_edges_against_the_vacuum_below_the_polar_layer_eV": {"r²SCAN+rVV10": [-4.175, -2.477], "rev-vdW-DF2": [-4.359, -2.727], "rev-vdW-DF2 with spin–orbit coupling": [-4.146, -2.826], "optB86b-vdW": [-4.293, -2.653], "HSE06": [-4.269, -2.232]}}}, "changes_as_the_dipole_turns_towards_the_semiconductor": {"energy_meV_per_A2": {"r²SCAN+rVV10": 0.9, "rev-vdW-DF2": 1.2, "optB86b-vdW": 1.08, "HSE06-D3(BJ)": 1.42}, "methods_agree_on_the_lower_polarity": "yes", "potential's_step_V": {"r²SCAN+rVV10": 2.397, "rev-vdW-DF2": 2.037, "optB86b-vdW": 2.067, "HSE06-D3(BJ)": 2.502}, "mean_electrostatic_potential_at_the_semiconductor's_atoms_over_the_polar_layer's_V": {"r²SCAN+rVV10": 1.149, "rev-vdW-DF2": 0.948, "rev-vdW-DF2 with spin–orbit coupling": 0.932, "optB86b-vdW": 0.966, "HSE06": 1.214}, "semiconductor's_valence_edge_over_the_polar_layer's_eV": {"r²SCAN+rVV10": -1.158, "rev-vdW-DF2": -0.966, "rev-vdW-DF2 with spin–orbit coupling": -0.932, "optB86b-vdW": -0.98, "HSE06": -1.226, "methods_agree_on_the_sign": "yes"}, "semiconductor's_conduction_edge_over_the_polar_layer's_eV": {"r²SCAN+rVV10": -1.142, "HSE06": -1.237, "methods_agree_on_the_sign": "yes"}}, "r²SCAN+rVV10_structure_with_the_dipole_towards_the_semiconductor": {"cell_A": [[5.7213, -3.3032, 0.0], [5.7213, 3.3032, 0.0], [0.0, 0.0, 27.0]], "fractional_positions": {"Se": "0.6669 0.9998 0.2563; 0.0000 0.0000 0.3608; 0.6651 0.0014 0.4880; 0.9998 0.3333 0.2563; 0.3333 0.3333 0.3602; 0.0014 0.3335 0.4880; 0.3333 0.6669 0.2563; 0.6667 0.6667 0.3607; 0.3335 0.6651 0.4880; 0.8346 0.8320 0.6202; 0.8338 0.8327 0.7436; 0.8320 0.3334 0.6202; 0.8327 0.3334 0.7436; 0.3334 0.8346 0.6202; 0.3334 0.8338 0.7436; 0.3333 0.3333 0.6199; 0.3333 0.3333 0.7436", "Ga": "0.3333 0.0000 0.3016; 0.0000 0.0000 0.4469; 0.6667 0.3333 0.3016; 0.3333 0.3333 0.4463; 0.0000 0.6667 0.3016; 0.6667 0.6667 0.4469", "W": "0.0000 0.0000 0.6819; 0.0002 0.4992 0.6819; 0.5006 0.0002 0.6819; 0.4992 0.5006 0.6819"}}, "notes_on_the_results": {"doubts": ["In rev-vdW-DF2 with spin–orbit coupling the gap with the dipole away from the semiconductor is under 0.15 eV, or closed (bands that overlap can show as a negative gap, or as a small positive one). So small a gap is rough, since the k-mesh and the smearing can move it by a few hundredths of an eV or more."]}, "run_times": ["r²SCAN+rVV10 relaxation in VASP, 5 runs (3 to 5 atoms): 64 to 775 s each on 8 vCPUs (AMD EPYC).", "rev-vdW-DF2 relaxation in VASP, 3 runs (3 to 5 atoms): 74 to 254 s each on 8 vCPUs (AMD EPYC).", "rev-vdW-DF2 relaxation in VASP, 8 runs (27 atoms): 296 to 1,022 s each on 32 vCPUs (AMD EPYC, Intel Xeon).", "r²SCAN+rVV10 relaxation in VASP, 2 runs (27 atoms): 843 to 1,219 s each on 32 vCPUs (AMD EPYC).", "r²SCAN+rVV10 single point and bands in VASP, 2 runs (27 atoms): 836 to 1,495 s each on 32 vCPUs (AMD EPYC).", "r²SCAN+rVV10 single points in VASP (12 atoms): 416 s on 16 vCPUs (Intel Xeon).", "rev-vdW-DF2 single point and bands in VASP, 2 runs (27 atoms): 424 to 564 s each on 32 vCPUs (AMD EPYC).", "rev-vdW-DF2 single point and bands with spin–orbit coupling in VASP, 3 runs (27 atoms): 2,305 to 3,040 s each on 32 vCPUs (AMD EPYC).", "rev-vdW-DF2 single points in VASP (12 atoms): 293 s on 8 vCPUs (AMD EPYC).", "optB86b-vdW relaxation in VASP, 3 runs (3 to 5 atoms): 81 to 291 s each on 8 vCPUs (AMD EPYC, Intel Xeon).", "optB86b-vdW relaxation in VASP, 2 runs (27 atoms): 478 to 2,410 s each on 32 vCPUs (AMD EPYC).", "optB86b-vdW single point and bands in VASP, 2 runs (27 atoms): 472 to 503 s each on 32 vCPUs (AMD EPYC).", "optB86b-vdW single points in VASP (12 atoms): 332 s on 8 vCPUs (AMD EPYC).", "r²SCAN+rVV10 single points with spin in VASP, 2 runs (27 atoms): 2,248 to 3,009 s each on 32 vCPUs (AMD EPYC).", "r²SCAN+rVV10 single points of the layers, together and alone, in VASP, 2 runs (27 atoms): 632 to 736 s each on 32 vCPUs (AMD EPYC).", "HSE06-D3(BJ) single point in VASP, 2 runs (27 atoms): 1,366 to 1,521 s each on 32 vCPUs (AMD EPYC)."]}